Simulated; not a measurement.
{"film": "amorphous In–Ga–Zn oxide (In:Ga:Zn = 1:2:1)", "defect": "an added N₂ molecule", "series": "N₂ molecules in amorphous In–Ga–Zn oxide (In:Ga:Zn = 1:2:1), from site to site", "method": "Plane-wave PAW DFT in our DFT code, at the one k-point (¼, ¼, ¼) and at the film's own fixed lattice. r²SCAN found the structures, with the middle of a smooth cutoff at 330 eV in the searches and then at 540 eV. HSE06, DD-PBE0 and HISS are single points at those structures, at 510 eV. DD-PBE0 has 1/ε∞ = 0.287 of exact exchange, by the film's calculated ε∞, and HISS is a double range-separated hybrid. An even number of electrons was relaxed without spin, and then tested for a lower magnetic state in r²SCAN, but not in the hybrids. \"HSE06, relaxed\" is no single point, but has each structure converged again in HSE06. At each charge DFT relaxed starting structures about the site. Where a first round of those gave a form of the wanted sort, with an even number of electrons, a learned potential proposed more. The lowest form of that sort was taken, which needn't be the lowest in the cell. Where hops were searched, it then settled, step by step, into any lower minimum that it reaches with its charge kept, either over less than 0.2 eV or, if that minimum is no hop away, by a way no higher than its lowest hop. The film wasn't annealed about it. Only whole, neutral N₂ was searched. The first starts lay within about 3.5 Å of the chosen O, and were followed wherever they relaxed to. No dispersion correction was added, which would lower a molecule's energy in the film. Its turning and rattling are treated as harmonic vibrations, which is crude in a wide void. A hop moves the defect by over 1.5 Å, or changes which anions are bonded to each other. It keeps its charge all the way, and in r²SCAN has a barrier back of at least 0.15 eV. Ways on which the charge leaves for a band weren't aimed at, and don't count. A hop may only cross the void that it's in, and leaving that can take several times as much, so the lowest doesn't show how mobile it is. It starts beside its cell's widest void, so the barriers to leaving that are probably higher than those between narrower places. A hop's barrier is r²SCAN's highest saddle over the start, with no zero-point energy or correction for images. Where it has several, those within 0.1 eV of that one were tested too, and some lower ones, as where its prefactor is large. Its rate adds the waiting time over any of them that lengthens the wait by a quarter or more in some method. An untested one may still be the slowest. A rate is along that one way, and counts no time in any minimum but the start. A hop's end may fall further. A single hop may be undone, so these aren't the activation energies of diffusion. Climbing-image nudged elastic bands (NEBs) ran towards the likeliest neighbouring minima. A saddle was sought at each hump, and any that converged was relaxed down both sides, until saddles, or NEBs with no hump, joined the two ends, or a few rounds had run. The lowest hops found are given, with each sort of end in turn. Rates are from harmonic transition-state theory with quantum modes and no thermal expansion, times Skodje and Truhlar's tunnelling factor for a parabolic barrier. A prefactor is one saddle's rate divided by exp(−barrier/kT), so it includes the zero-point energy, which the barrier leaves out. Every method's rate has r²SCAN's prefactor, in which any other mode within 15 cm⁻¹ of zero counts as 15. The modes are the whole cell's, at the lower cutoff. Structures and charges are r²SCAN's. A way that was still unjoined after a few rounds of NEBs was dropped, unless those put it under every joined hop, in which case more were run. In, Ga and Zn count as bonded to O, F or N within 2.65, 2.35 and 2.5 Å, and to Cl within 0.35 more. Two anions are bonded within 2.1 Å, or 2.3 with Cl. A metal's count of O leaves out an added O₂. Its bond to O is broken or made if it passes that length by 0.15 Å on both sides.", "film's_making": "The film is modelled by 8 cubic, periodic and stoichiometric cells of 171 atoms, with no surface and no hydrogen of their own. A learned potential cooled each from a melt, at 10 K/ps from 1,900 to 700 K, at no pressure. r²SCAN relaxed the cells to zero pressure, though a cube keeps a shear stress of about 1 GPa, and aged them: it put a vacancy (neutral, and +2) or a proton at each O, or a hydride beside each metal atom, relaxed, undid that and relaxed again, and kept any form that was over 0.04 eV lower with no O–O or metal–metal bond. A wider search can still find lower ones. A sputtered or ALD film isn't made so, and its structure may differ.", "known_errors": "At 14 sites of seven such defects in two compositions, r²SCAN's search was repeated with about twice the starts and paths. Two, of F and Cl in an O's place, found lower starts and hadn't ended. Of the others' 14 lowest barriers, eight stayed within 0.05 eV, and six fell, by 3 to 23%, so a lower hop is often missed. Converged again in cells four times as large, in r²SCAN at the lower cutoff, 13 barriers moved by 0.06 eV (root mean square; 4% of their mean), and one of them by about 20%. Another, which moves 26 atoms, didn't converge there. At the same structures, 94 r²SCAN barriers, none of them O₂'s, differed in VASP by 0.05 eV (root mean square; 4% of their mean), and the oxide ion's by 9%. Against the RPA at the same structures, 131 barriers of F, Cl, N₂ and the oxide ion differed by 8% in r²SCAN, 4% in HSE06, 5% in DD-PBE0 and 14% in HISS (root mean squares, over their mean of 1.3 eV). These defects' prefactors weren't tested, and nor was the harmonic approximation.", "lab_check": "We know of no measured barrier or rate that is surely this defect's, so these values are unchecked.", "cell": {"atoms": "In18 Ga36 Zn18 O99", "side_Å": 13.02, "film's_density_g/cm³": 5.66}, "site": "cell 6, site 122, an O that was chosen beside its cell's widest void", "charges": [{"charge": "0", "start": {"it_is": "an N₂ molecule", "bonds": ["N–N at 1.093 Å"], "its_anions": [{"atom": "N", "its_metals_(and_how_many_O_each_has)": "none", "Bader_charge_e": 0.05}, {"atom": "N", "its_metals_(and_how_many_O_each_has)": "In at 2.50 Å (5 O)", "Bader_charge_e": -0.12}]}, "search": "12 relaxations at neighbouring places, 13 NEBs and 9 saddles, some of which may be the same", "hops": [{"hop": "N₂ moves to another place", "its_move_Å": 4.24, "saddles_on_the_way": 1, "film's_change": {"furthest_move": "N by 4.46 Å", "move_over_0.5_Å": "2 N"}, "saddle": {"its_unstable_mode_moves_most": "N", "bonds": ["N–N at 1.097 Å"], "its_anions": [{"atom": "N", "its_metals_(and_how_many_O_each_has)": "In at 2.55 Å (5 O)", "Bader_charge_e": -0.07}, {"atom": "N", "its_metals_(and_how_many_O_each_has)": "none", "Bader_charge_e": -0.02}], "atoms_within_3.5_Å_of_the_moving_N_xyz": "N 0.00 0.00 0.00; N -0.11 -0.60 0.91; Ga -2.30 -0.07 -0.92; O -2.10 1.25 0.42; O 2.48 -0.43 0.39; O 0.29 -2.29 -1.10; Ga 1.97 -1.94 -0.56; O -2.52 -1.54 0.10; O -1.48 -0.16 -2.56; Ga -1.53 1.24 2.23; In 1.86 0.17 2.33; O 0.23 1.52 2.56", "imaginary_wavenumber_cm⁻¹": 97}, "end": {"it_is": "an N₂ molecule", "bonds": ["N–N at 1.096 Å"], "its_anions": [{"atom": "N", "its_metals_(and_how_many_O_each_has)": "In at 2.47 Å (5 O)", "Bader_charge_e": -0.15}, {"atom": "N", "its_metals_(and_how_many_O_each_has)": "none", "Bader_charge_e": 0.02}]}, "end_over_the_start_eV": {"r²SCAN": 1.28, "HSE06": 1.41, "DD-PBE0": 1.41, "HISS": 1.46, "HSE06, relaxed": 1.4}, "barrier_eV": {"r²SCAN": 1.83, "HSE06": 1.87, "DD-PBE0": 1.85, "HISS": 1.83, "HSE06, relaxed": 1.87}, "barrier's_range_across_methods": {"eV": 0.04, "percent_of_their_mean": 2}, "zero-point_change_eV": 0.02, "rates": {"100 °C": {"prefactor_THz": 3.2, "log10_of_the_rate_per_second": {"r²SCAN": -12.2, "HSE06": -12.8, "DD-PBE0": -12.4, "HISS": -12.2, "HSE06, relaxed": -12.7}, "range_in_decades": 0.6}, "250 °C": {"prefactor_THz": 3.7, "log10_of_the_rate_per_second": {"r²SCAN": -5.1, "HSE06": -5.5, "DD-PBE0": -5.2, "HISS": -5.1, "HSE06, relaxed": -5.4}, "range_in_decades": 0.4}, "400 °C": {"prefactor_THz": 4.0, "log10_of_the_rate_per_second": {"r²SCAN": -1.1, "HSE06": -1.4, "DD-PBE0": -1.2, "HISS": -1.1, "HSE06, relaxed": -1.4}, "range_in_decades": 0.3}}}], "barriers_of_the_other_hops_that_were_found,_in_r²SCAN_at_the_lower_cutoff_eV": [2.74, 3.08, 3.49]}], "note_on_the_runs": "A run of rough relaxations has up to four, with the time of all and the steps of the longest.", "run_times": ["rough r²SCAN relaxations of a search, in our DFT code, 3 runs (173 atoms): 785 to 2,449 s each on 4 vCPUs (AMD EPYC, Intel Xeon).", "rough r²SCAN bands, with their saddles and descents, in our DFT code, 13 runs (173 atoms): 180 to 8,294 s each on 4 vCPUs (AMD EPYC, Intel Xeon).", "r²SCAN saddle search and single point, in our DFT code (173 atoms): 517 s on 8 vCPUs (Intel Xeon).", "single points in HSE06, DD-PBE0, HISS, with the search for lower states, in our DFT code, 2 runs (173 atoms): 703 to 826 s each on 16 vCPUs (AMD EPYC).", "HSE06 saddle search and single point, in our DFT code (173 atoms): 1,220 s on 16 vCPUs (Intel Xeon).", "r²SCAN relaxation and single point, in our DFT code (173 atoms): 239 s on 8 vCPUs (Intel Xeon).", "HSE06 relaxation and single point, in our DFT code (173 atoms): 388 s on 16 vCPUs (AMD EPYC).", "the whole cell's rough r²SCAN force constants, by finite differences, in our DFT code (173 atoms): 23,994 s on 4 vCPUs (Intel Xeon).", "the whole cell's rough r²SCAN force constants, by finite differences, in our DFT code (173 atoms): 271 s on one H100."]}